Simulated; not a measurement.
{"property": "the binding of an adsorbed atom to a step, and its effect on the step's energy", "crystal": "RuAl, in the B2 structure", "terrace": "(110)", "step": "the step along [1-11]", "guest": "C", "series": ["Adsorbed atoms at the step along [1-11] on RuAl(110), by the guest", "C adsorbed at steps, by the surface and its step"], "method": "Plane-wave PAW DFT in VASP 6.6.1, in r²SCAN+rVV10, PBEsol and RPBE, with the datasets C, Al and Ru (made for PBE), a cutoff of 400 eV and 0.3 eV of first-order Methfessel–Paxton smearing, from which the energies are extrapolated to none. In rVV10, b is 11.95. PBEsol relaxed the atoms, keeping their symmetry, until no force passed 0.020 eV/Å, with rough real-space projectors and 8 k-points in the whole zone. Each method's energy is a single point on that structure, stretched to the method's own bulk lattice, on 16 k-points in PBEsol and as dense a mesh in the others. The runs have no spin. There is no spin–orbit, zero-point or thermal term. No reconstruction was tried, though some real faces and edges have one. The slab is a (5 4 -1) vicinal face of 92 atoms, about 5 layers thick with its lowest 44 atoms held, whose terraces are 10.9 Å wide. It has one guest in each 10.3 Å along the steps. All sites share that cell and k-mesh, and the single points have a dipole correction.", "definitions": "The guest was relaxed from 7 hollow, bridge and top sites in the terrace's middle, and from 19 at the step: the hollows beside its edge or its foot, which is the lower terrace's first bare row, and the edge's bridges and tops, with the bridges between edge and foot. Of those starts, 18 were stopped after at most 15 steps, while still moving and over 0.5 eV above the lowest at the same place. Starts that ended alike are listed once, and one that slid to a repeat of a terrace's site nearer to a step is left out, though it can lie lower. Up to three sites at each place, within 0.15 eV of its lowest, then had each method's single point. No vibrations were calculated, so some sites may be saddles. Sites under the surface, at kinks or in place of a host's atom weren't tried, and may lie lower. The binding is the lowest energy in the terrace's middle less the lowest at the step, so a positive one means that the guest gathers at steps. The ratio of occupancies is the Boltzmann factor of that alone, for dilute guests in equilibrium. The change in the step's energy is for moving one guest from the terraces to each 10.3 Å of step. Distances are PBEsol's, with the edge and the terrace's plane taken at the unrelaxed sites, and neighbours' coordinates are along the step, across it towards the lower terrace, and up from the terrace. A change in the work function is from the clean slab's, is converged only to about 0.04 eV, and is left out where a run's density hadn't settled enough for that.", "known_errors": "This method missed our check against 30 observations of whether a guest gathers at steps, which asked it to beat always guessing steps. The sign of r²SCAN+rVV10's binding was right in 27 of the 29 that it was run on, and PBEsol's and RPBE's in 28 of 30, exactly as many as by that guess. Every wrong sign was that of a binding within about 0.06 eV of zero, and r²SCAN+rVV10's for Fe in Pt compared unlike magnetic states. The test is weak: only two of the observed guests stay on terraces, several were seen as rows and not as single atoms, and it doesn't test the binding's size. Those counts are for our usual k-mesh. On a denser one, r²SCAN+rVV10's binding of S on Cu(100) goes from just under zero to 0.02 eV, which makes that sign wrong too. The cell's size is the largest numerical error that we found. In PBEsol tests of guests on Cu, Mo and Ru, terraces about 1.5 times as wide moved the binding by 0.01 to 0.12 eV, which is 5 to 40% of those over 0.1 eV. From five to seven layers, that of Cu in Mo ranged from 0.30 to 0.35 eV. From five to eight, that of In in Cu fell from 0.13 to 0.09 eV, though on a denser k-mesh only from 0.11 to 0.10. Denser meshes moved four guests' bindings by at most 0.02 eV (17%), but that of S on a thinner slab of Cu(100) from 0.03 to 0.06 eV. For 40 guests on Cu and Ag that we chose for their sensitivity to the mesh, one 1.4 times as dense each way as our usual one moved the bindings by a median of 0.03 eV and by at most 0.05 eV, and those over 0.1 eV by 4 to 30%. On Al, a mesh 1.7 times as dense each way as our usual one moved them by up to 0.05 eV, which took that of Ag from 0.25 to 0.20 eV (20%). Relaxing in each method moved those of In and O on Cu, which have no spin, by under 0.01 eV (5%). In r²SCAN+rVV10 it lowered that of Mo in Cu, whose moment differs between methods, by 0.03 eV (19%). Randomly moved starts found no lower site in four cases.", "binding_to_the_step_eV": {"r²SCAN+rVV10": 0.62, "PBEsol": 0.63, "RPBE": 0.57}, "agreement": "The methods agree on its sign, and their range is 11% of their mean.", "lowest_at_the_step": {"r²SCAN+rVV10": "site 3", "PBEsol": "site 3", "RPBE": "site 3"}, "check_of_the_k_mesh": "On the relaxations' mesh, which is about 1.5 times as coarse each way, PBEsol's binding changes by -16 meV (3%), and its energies relative to the terrace by up to 16 meV. The values' own mesh usually errs by much less.", "log10_of_the_ratio_of_the_best_step_site's_occupancy_to_the_best_terrace_site's": {"25 °C": {"r²SCAN+rVV10": 10.5, "PBEsol": 10.7, "RPBE": 9.6}, "200 °C": {"r²SCAN+rVV10": 6.6, "PBEsol": 6.7, "RPBE": 6.1}, "400 °C": {"r²SCAN+rVV10": 4.7, "PBEsol": 4.7, "RPBE": 4.3}}, "change_in_the_step's_energy_at_this_coverage_meV_per_ang": {"r²SCAN+rVV10": -60, "PBEsol": -61, "RPBE": -54}, "clean_step_energy_from_thicker_slabs_meV_per_ang": {"r²SCAN+rVV10": 169, "PBEsol": 159, "RPBE": 139}, "sites": [{"site": 1, "place": "on the terrace", "nearest_atoms": "2 Ru of the terrace at 1.84 to 1.85 Å", "above_the_terrace's_plane_ang": 1.12, "energy_relative_to_the_lowest_on_the_terrace_eV": {"r²SCAN+rVV10": 0.0, "PBEsol": 0.0, "RPBE": 0.0}, "neighbours_from_the_guest_ang": ["Ru 0.89 -1.19 -1.09", "Ru -0.85 1.22 -1.10", "Al -1.73 -1.24 -1.08", "Al 1.78 1.28 -1.10", "Al 0.00 0.01 -3.24"]}, {"site": 2, "place": "on the terrace", "nearest_atoms": "1 Ru of the terrace at 1.69 Å", "above_the_terrace's_plane_ang": 1.88, "energy_above_this_place's_lowest_in_the_relaxations_eV": {"PBEsol": 2.03}}, {"site": 3, "place": "at the step", "nearest_atoms": "1 Ru of the edge at 1.94 Å, 1 Ru of the terrace at 1.96 Å, 1 Ru of the foot at 1.97 Å and 1 Al of the foot at 2.09 Å", "beyond_the_edge_ang": 1.96, "above_the_edge_ang": -0.85, "energy_relative_to_the_lowest_on_the_terrace_eV": {"r²SCAN+rVV10": -0.62, "PBEsol": -0.63, "RPBE": -0.57}, "neighbours_from_the_guest_ang": ["Ru -0.26 -1.79 0.72", "Ru -0.29 1.58 -1.11", "Ru 1.40 -0.70 -1.20", "Al -1.40 -0.79 -1.34", "Al 2.30 1.73 -1.29", "Al 2.34 -2.08 0.78"]}, {"site": 4, "place": "at the step", "nearest_atoms": "1 Ru of the edge at 1.84 Å and 1 Ru of the terrace at 1.86 Å", "beyond_the_edge_ang": -1.0, "above_the_edge_ang": 1.07, "energy_above_this_place's_lowest_in_the_relaxations_eV": {"PBEsol": 0.77}}], "clean_slab_in_PBEsol": {"work_function_eV": 4.74}, "bulk_lattices_ang": {"r²SCAN+rVV10": {"a": 2.981}, "PBEsol": {"a": 2.978}, "RPBE": {"a": 3.02}}, "doubts": ["Some of these results are doubtful; see the notes after them."], "notes_on_the_results": {"doubts": ["In r²SCAN+rVV10, spin lowered most clean stepped slabs of this surface. It wasn't tried here, so that method's values may not be of its lowest state."]}, "run_times": ["r²SCAN+rVV10 fit of a bulk lattice, in VASP (2 atoms): 163 s on 16 vCPUs (AMD EPYC).", "PBEsol fit of a bulk lattice, in VASP (2 atoms): 38 s on 16 vCPUs (AMD EPYC).", "RPBE fit of a bulk lattice, in VASP (2 atoms): 39 s on 16 vCPUs (Intel Xeon).", "PBEsol relaxation of a slab, in VASP, 9 runs (46 to 93 atoms): 413 to 1,142 s each on 32 vCPUs (AMD EPYC, Intel Xeon).", "PBEsol relaxation of a slab, in VASP, which ended unfinished, 23 runs (93 atoms): 576 to 1,610 s each on 32 vCPUs (AMD EPYC, Intel Xeon).", "PBEsol single point of a slab, in VASP, 4 runs (92 to 93 atoms): 465 to 562 s each on 32 vCPUs (AMD EPYC, Intel Xeon).", "r²SCAN+rVV10 single point of a slab, in VASP, 2 runs (93 atoms): 1,122 to 1,130 s each on 32 vCPUs (AMD EPYC, Intel Xeon).", "RPBE single point of a slab, in VASP, 2 runs (93 atoms): 727 to 832 s each on 32 vCPUs (AMD EPYC)."]}